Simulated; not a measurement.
{"material": "P6₃/mmc MoTe₂(0001) on C2/c Y₂GeO₅(10-1)", "family": "junctions of semiconductors and insulators", "design": {"substrate": "Y2GeO5", "film": "MoTe2", "fit": 1}, "method": "One abrupt interface between two stoichiometric slabs in vacuum, at 0 K, with the film strained to the substrate. Indices are on the axes of each space group's standard setting. Each crystal was relaxed beforehand in r²SCAN+rVV10 in VASP. The learned potential PET-MAD ranked its faces and endings, and with D3 chose the arrangement, and but for magnetic metals and some other magnets set the film's thinning and inner displacements and each slab's far face, which DFT holds as they are. r²SCAN+rVV10 in our DFT code (PAW, 480 eV, dipole correction) relaxed up to 6 Å on each side of the interface, and the same atoms of each slab alone, for up to three pairs of endings. The values are those of the pair with the highest work of separation less the cost of its two cuts, which is the potential's less what the bare slabs gain in DFT. Band edges are those of the unstrained bulk crystals in HSE06, plus any spin–orbit shift from r²SCAN in VASP, lined up by the atoms' potentials in each slab's middle, and followed to the interface along any field there.", "check_against_measurements": {"summary": "The valence offsets were compared with published measurements on 103 pairs, whatever face was measured, and the conduction offsets on 40, many of them derived from measured gaps. They were 0.91 and 0.93 eV off (root mean square). Half of the valence offsets were within 0.38 eV, but 19 missed by over 1 eV, and the worst by 3.9 eV. Sorted afterwards, those with a face that is said to be made neutral by a partly filled plane, or with a warning of a field, did no better than predicting no change, and those with a gap of over 6 eV were about 1.2 eV off. The work and the dipole are unchecked. About a fifth of the library was added after this comparison: most of its magnets, ordered alloys and semimetals, every crystal of over 24 atoms, and those with Pr, Nd or a noble gas.", "properties": {"valence offset": {"bar": "missed, with a mean error in a change of 0.92 eV, against a bar of 0.35 and 1.76 for predicting no change", "least_change_taken_as_resolved": "0.95 eV"}, "conduction offset": {"bar": "missed, with a mean error in a change of 0.70 eV, against a bar of 0.35 and 1.42 for predicting no change", "least_change_taken_as_resolved": "0.95 eV"}}}, "known_limit": "Our DFT code often warns that a k-mesh, which is shifted off Γ, lacks the crystal's symmetry. For 107 bulk crystals with that warning, the HSE06 gaps were within 0.1 eV of VASP's. Its effect on the slabs is untested.", "warnings": ["Only those faces of Y₂GeO₅ that have small cells were tried, so it may have one of lower energy.", "Nothing tests how far the two crystals would react in time, or whether this interface could be grown. Other faces, endings or oxygen contents can give very different values."], "substrate": {"formula": "Y2GeO5", "space_group": "C2/c", "lattice_lengths_A": [14.874, 6.804, 10.409], "face": "(10-1)", "cells_in_the_ending": 1, "outer_planes_before_relaxing": "O₂, Y₂O₂ at 0.4 Å, Ge₂O₂ at 1.0 Å, Y₂O₂ at 1.9 Å", "on_the_relaxed_bare_face": "each element's outermost atom lies at a depth of 0.0 Å for O, 0.7 Å for Y and 0.9 Å for Ge", "hse06_gap_eV": 5.86, "r2scan_rvv10_gap_without_spin_orbit_coupling_eV": 4.73, "spin_orbit_coupling_included": true, "bare_ionisation_energy_eV": 8.14, "bare_electron_affinity_eV": 2.28}, "film": {"formula": "MoTe2", "space_group": "P6_3/mmc", "lattice_lengths_A": [3.546, 3.546, 14.239], "face": "(0001)", "cells_in_the_ending": 1, "outer_planes_before_relaxing": "Te, Mo at 1.8 Å", "on_the_relaxed_bare_face": "each element's outermost atom lies at a depth of 0.0 Å for Te and 1.8 Å for Mo", "note": "The lattice lengths are the unstrained crystal's, and the bare levels the strained film's.", "hse06_gap_eV": 1.21, "r2scan_rvv10_gap_without_spin_orbit_coupling_eV": 0.9, "spin_orbit_coupling_included": true, "bare_ionisation_energy_eV": 5.12, "bare_electron_affinity_eV": 3.91}, "fit": "8 cells of MoTe₂(0001) on 1 of Y₂GeO₅(10-1), with [11-20] along [010], in 87.6 Å² and 224 atoms; the film is strained by +4.9% and −4.1% in the plane and +0.2% along its normal", "values": {"valence_offset_eV": 2.6, "conduction_offset_eV": -2.06, "work_of_separation_J_per_m2": 0.34, "shortest_distance_across_A": 3.14, "interface_dipole_eV": -0.42, "alignment": "straddling (type I), with the lower conduction edge in MoTe₂ and the higher valence edge in MoTe₂"}, "standard_errors": {}, "definitions": {"valence_offset_eV": "The film's valence edge less the substrate's.", "conduction_offset_eV": "The film's conduction edge less the substrate's.", "work_of_separation_J_per_m2": "The energy to part the interface into two relaxed slabs, with the film still strained.", "shortest_distance_across_A": "The shortest distance between an atom of the substrate and one of the film.", "interface_dipole_eV": "How far joining raises the film's levels against the substrate's, from where a common vacuum level puts them."}, "search": ["the learned potential PET-MAD, with D3's dispersion, relaxed 32 placings, and has a work of separation of 0.37 J/m² for this one", "Y₂GeO₅ ends, before relaxing and in one cell of its face, in O₂, Y₂O₂ at 0.4 Å, Ge₂O₂ at 1.0 Å, Y₂O₂ at 1.9 Å", "MoTe₂ ends, before relaxing and in one cell of its face, in Te, Mo at 1.8 Å"], "other_endings": [], "bonding": "shortest distance across 3.14 Å (Te–O, the film's atom first); contacts within 1.17 times their covalent radii and 0.7 Å of both atoms' shortest: Te–Y 4.6 per nm² at 3.50–3.81 Å", "structure": {"cell_A": [[6.804, 0.0, 0.0], [0.0, 12.879, 0.0], [0.0, 0.0, 60.48]], "symbols": "O O O O Y Y O O Ge Ge Y Y O O O O O O O O Y Y Ge Ge O O Y Y O O O O O O O O Y Y O O Ge Ge Y Y O O O O O O O O Y Y Ge Ge O O Y Y O O O O O O O O Y Y O O Ge Ge Y Y O O O O O O O O Y Y Ge Ge O O Y Y O O O O O O O O Y Y O O Ge Ge Y Y O O O O O O O O Y Y Ge Ge O O Y Y O O O O Te Mo Te Te Mo Te Te Mo Te Te Mo Te Te Mo Te Te Mo Te Te Mo Te Te Mo Te Te Mo Te Te Mo Te Te Mo Te Te Mo Te Te Mo Te Te Mo Te Te Mo Te Te Mo Te Te Mo Te Te Mo Te Te Mo Te Te Mo Te Te Mo Te Te Mo Te Te Mo Te Te Mo Te Te Mo Te Te Mo Te Te Mo Te Te Mo Te Te Mo Te Te Mo Te Te Mo Te Te Mo Te", "substrate_atoms": 128, "positions_from_the_learned_potential_A": [[1.63, 6.47, 6.74], [1.79, 0.03, 6.74], [0.5, 9.28, 6.57], [2.93, 2.85, 6.6], [1.6, 4.4, 7.34], [1.81, 10.84, 7.33], [3.9, 10.44, 7.63], [6.31, 4.01, 7.63], [0.85, 7.83, 7.46], [2.56, 1.39, 7.48], [5.95, 1.99, 8.43], [4.25, 8.42, 8.44], [1.99, 8.57, 8.65], [1.4, 2.13, 8.65], [3.96, 0.9, 8.45], [6.25, 7.34, 8.43], [6.32, 12.65, 9.03], [3.88, 6.21, 9.03], [1.36, 4.98, 9.53], [2.04, 11.42, 9.53], [4.31, 11.71, 9.4], [5.9, 5.28, 9.4], [2.77, 5.74, 10.3], [0.63, 12.18, 10.29], [6.06, 3.07, 10.27], [4.14, 9.51, 10.27], [1.75, 9.24, 10.8], [1.66, 2.79, 10.8], [3.41, 4.28, 11.02], [6.8, 10.72, 11.02], [2.37, 7.05, 11.33], [1.04, 0.61, 11.34], [4.43, 12.03, 11.69], [5.78, 5.59, 11.69], [3.41, 1.9, 12.04], [6.79, 8.34, 12.04], [5.05, 9.83, 12.25], [5.15, 3.39, 12.25], [0.67, 3.07, 12.73], [2.73, 9.5, 12.73], [4.05, 0.45, 12.78], [6.16, 6.89, 12.78], [2.51, 7.35, 13.55], [0.89, 0.91, 13.55], [5.44, 1.17, 13.61], [4.77, 7.61, 13.61], [0.49, 6.39, 14.01], [2.91, 12.83, 14.01], [2.91, 5.19, 14.12], [0.49, 11.63, 14.12], [4.77, 10.41, 14.52], [5.44, 3.97, 14.52], [0.89, 4.23, 14.58], [2.51, 10.67, 14.58], [6.16, 11.14, 15.35], [4.05, 4.7, 15.35], [2.73, 8.52, 15.4], [0.67, 2.08, 15.4], [5.15, 1.76, 15.89], [5.05, 8.2, 15.89], [6.79, 9.68, 16.1], [3.41, 3.24, 16.1], [5.75, 12.45, 16.41], [4.46, 6.01, 16.41], [1.05, 4.54, 16.83], [2.35, 10.98, 16.83], [0.01, 7.31, 17.14], [3.39, 0.87, 17.14], [1.65, 2.36, 17.35], [1.75, 8.8, 17.35], [4.07, 8.48, 17.83], [6.13, 2.04, 17.83], [0.65, 5.86, 17.88], [2.75, 12.3, 17.88], [5.91, 12.76, 18.65], [4.29, 6.32, 18.65], [2.03, 6.58, 18.71], [1.37, 0.14, 18.71], [3.89, 11.8, 19.12], [6.31, 5.36, 19.12], [6.31, 10.6, 19.22], [3.89, 4.16, 19.22], [1.37, 2.94, 19.62], [2.03, 9.38, 19.62], [4.29, 9.64, 19.69], [5.91, 3.2, 19.69], [2.75, 3.67, 20.46], [0.65, 10.11, 20.46], [6.13, 1.05, 20.5], [4.07, 7.49, 20.5], [1.75, 7.17, 20.99], [1.65, 0.73, 20.99], [3.4, 2.22, 21.18], [0.01, 8.65, 21.2], [2.36, 4.99, 21.5], [1.02, 11.4, 21.55], [4.45, 9.94, 21.92], [5.77, 3.53, 21.94], [3.42, 12.72, 22.14], [0.09, 6.26, 22.43], [5.06, 7.74, 22.44], [5.15, 1.33, 22.43], [0.75, 1.01, 23.0], [2.67, 7.53, 22.93], [3.98, 11.27, 22.92], [6.13, 4.79, 23.06], [2.36, 5.33, 23.76], [0.81, 11.71, 23.83], [5.36, 12.03, 23.73], [4.7, 5.59, 23.73], [0.41, 4.27, 24.34], [2.85, 10.8, 24.16], [2.88, 3.22, 24.29], [0.47, 9.62, 24.69], [4.72, 8.39, 24.59], [5.46, 1.94, 24.66], [0.98, 2.03, 24.87], [2.47, 8.59, 24.76], [5.89, 9.16, 25.69], [4.09, 2.74, 25.47], [2.76, 6.57, 25.57], [0.4, 0.03, 25.63], [5.09, 12.66, 25.89], [4.83, 6.18, 25.92], [6.29, 7.73, 26.6], [3.3, 1.29, 26.11], [5.13, 10.54, 26.4], [4.65, 4.07, 26.41], [6.46, 10.07, 53.91], [4.76, 8.96, 52.12], [6.46, 10.07, 50.33], [4.75, 8.89, 46.82], [6.45, 10.0, 45.03], [4.75, 8.89, 43.24], [6.45, 10.01, 39.7], [4.75, 8.9, 37.9], [6.46, 10.01, 36.11], [4.75, 8.78, 32.6], [6.46, 9.88, 30.81], [4.72, 8.77, 29.07], [4.76, 6.85, 53.91], [3.06, 5.74, 52.12], [4.76, 6.85, 50.33], [3.05, 5.67, 46.82], [4.75, 6.78, 45.03], [3.05, 5.67, 43.24], [4.75, 6.79, 39.7], [3.05, 5.68, 37.9], [4.75, 6.79, 36.11], [3.05, 5.55, 32.59], [4.75, 6.66, 30.83], [3.05, 5.55, 29.03], [3.06, 10.07, 53.91], [1.36, 8.96, 52.12], [3.06, 10.07, 50.33], [1.35, 8.89, 46.82], [3.05, 10.0, 45.03], [1.35, 8.89, 43.24], [3.05, 10.01, 39.7], [1.35, 8.9, 37.9], [3.05, 10.01, 36.11], [1.34, 8.78, 32.61], [3.04, 9.92, 30.84], [1.36, 8.8, 29.01], [1.36, 6.85, 53.91], [6.46, 5.74, 52.12], [1.36, 6.85, 50.33], [6.45, 5.67, 46.82], [1.35, 6.78, 45.03], [6.45, 5.67, 43.24], [1.35, 6.79, 39.7], [6.45, 5.68, 37.9], [1.35, 6.79, 36.11], [6.47, 5.56, 32.6], [1.35, 6.69, 30.8], [6.46, 5.55, 29.04], [6.46, 3.63, 53.91], [4.76, 2.52, 52.12], [6.46, 3.63, 50.33], [4.75, 2.45, 46.82], [6.45, 3.56, 45.03], [4.75, 2.45, 43.24], [6.45, 3.57, 39.7], [4.75, 2.46, 37.9], [6.46, 3.57, 36.11], [4.76, 2.34, 32.6], [6.47, 3.43, 30.81], [4.78, 2.31, 29.04], [4.76, 0.41, 53.91], [3.06, 12.18, 52.12], [4.76, 0.41, 50.33], [3.05, 12.11, 46.82], [4.75, 0.34, 45.03], [3.05, 12.11, 43.24], [4.75, 0.35, 39.7], [3.05, 12.12, 37.9], [4.75, 0.35, 36.11], [3.05, 12.02, 32.63], [4.75, 0.22, 30.84], [3.06, 12.0, 29.02], [3.06, 3.63, 53.91], [1.36, 2.52, 52.12], [3.06, 3.63, 50.33], [1.35, 2.45, 46.82], [3.05, 3.56, 45.03], [1.35, 2.45, 43.24], [3.05, 3.57, 39.7], [1.35, 2.46, 37.9], [3.05, 3.57, 36.11], [1.36, 2.35, 32.6], [3.06, 3.42, 30.79], [1.36, 2.34, 28.98], [1.36, 0.41, 53.91], [6.46, 12.18, 52.12], [1.36, 0.41, 50.33], [6.45, 12.11, 46.82], [1.35, 0.34, 45.03], [6.45, 12.11, 43.24], [1.35, 0.35, 39.7], [6.45, 12.12, 37.9], [1.35, 0.35, 36.11], [6.47, 12.0, 32.6], [1.37, 0.25, 30.81], [6.47, 12.0, 29.05]], "relaxed_positions_A": [[1.63, 6.47, 6.74], [1.79, 0.03, 6.74], [0.5, 9.28, 6.57], [2.93, 2.85, 6.6], [1.6, 4.4, 7.34], [1.81, 10.84, 7.33], [3.9, 10.44, 7.63], [6.31, 4.01, 7.63], [0.85, 7.83, 7.46], [2.56, 1.39, 7.48], [5.95, 1.99, 8.43], [4.25, 8.42, 8.44], [1.99, 8.57, 8.65], [1.4, 2.13, 8.65], [3.96, 0.9, 8.45], [6.25, 7.34, 8.43], [6.32, 12.65, 9.03], [3.88, 6.21, 9.03], [1.36, 4.98, 9.53], [2.04, 11.42, 9.53], [4.31, 11.71, 9.4], [5.9, 5.28, 9.4], [2.77, 5.74, 10.3], [0.63, 12.18, 10.29], [6.06, 3.07, 10.27], [4.14, 9.51, 10.27], [1.75, 9.24, 10.8], [1.66, 2.79, 10.8], [3.41, 4.28, 11.02], [6.8, 10.72, 11.02], [2.37, 7.05, 11.33], [1.04, 0.61, 11.34], [4.43, 12.03, 11.69], [5.78, 5.59, 11.69], [3.41, 1.9, 12.04], [6.79, 8.34, 12.04], [5.05, 9.83, 12.25], [5.15, 3.39, 12.25], [0.67, 3.07, 12.73], [2.73, 9.5, 12.73], [4.05, 0.45, 12.78], [6.16, 6.89, 12.78], [2.51, 7.35, 13.55], [0.89, 0.91, 13.55], [5.44, 1.17, 13.61], [4.77, 7.61, 13.61], [0.49, 6.39, 14.01], [2.91, 12.83, 14.01], [2.91, 5.19, 14.12], [0.49, 11.63, 14.12], [4.77, 10.41, 14.52], [5.44, 3.97, 14.52], [0.89, 4.23, 14.58], [2.51, 10.67, 14.58], [6.16, 11.14, 15.35], [4.05, 4.7, 15.35], [2.73, 8.52, 15.4], [0.67, 2.08, 15.4], [5.15, 1.76, 15.89], [5.05, 8.2, 15.89], [6.79, 9.68, 16.1], [3.41, 3.24, 16.1], [5.75, 12.45, 16.41], [4.46, 6.01, 16.41], [1.05, 4.54, 16.83], [2.35, 10.98, 16.83], [0.01, 7.31, 17.14], [3.39, 0.87, 17.14], [1.65, 2.36, 17.35], [1.75, 8.8, 17.35], [4.07, 8.48, 17.83], [6.13, 2.04, 17.83], [0.65, 5.86, 17.88], [2.75, 12.3, 17.88], [5.91, 12.76, 18.65], [4.29, 6.32, 18.65], [2.03, 6.58, 18.71], [1.37, 0.14, 18.71], [3.89, 11.8, 19.12], [6.31, 5.36, 19.12], [6.31, 10.6, 19.22], [3.89, 4.16, 19.22], [1.37, 2.94, 19.62], [2.03, 9.38, 19.62], [4.29, 9.64, 19.69], [5.91, 3.2, 19.69], [2.75, 3.67, 20.46], [0.65, 10.11, 20.46], [6.13, 1.05, 20.5], [4.07, 7.49, 20.5], [1.75, 7.17, 20.99], [1.65, 0.73, 20.99], [3.4, 2.22, 21.18], [0.01, 8.64, 21.2], [2.36, 4.99, 21.5], [1.02, 11.41, 21.54], [4.45, 9.94, 21.92], [5.77, 3.53, 21.93], [3.42, 12.72, 22.14], [0.09, 6.26, 22.41], [5.06, 7.75, 22.44], [5.15, 1.34, 22.44], [0.74, 1.01, 22.98], [2.67, 7.53, 22.92], [3.99, 11.27, 22.92], [6.14, 4.8, 23.05], [2.37, 5.33, 23.76], [0.82, 11.71, 23.83], [5.37, 12.03, 23.73], [4.71, 5.6, 23.72], [0.42, 4.27, 24.32], [2.85, 10.79, 24.16], [2.9, 3.22, 24.29], [0.47, 9.62, 24.67], [4.71, 8.39, 24.58], [5.47, 1.94, 24.65], [0.99, 2.04, 24.85], [2.47, 8.59, 24.76], [5.9, 9.16, 25.68], [4.11, 2.73, 25.47], [2.76, 6.58, 25.56], [0.41, 0.05, 25.61], [5.11, 12.65, 25.89], [4.83, 6.17, 25.93], [6.3, 7.72, 26.58], [3.34, 1.27, 26.1], [5.15, 10.54, 26.39], [4.65, 4.07, 26.41], [6.46, 10.01, 53.9], [4.76, 8.91, 52.11], [6.46, 10.02, 50.32], [4.75, 8.84, 46.81], [6.45, 9.94, 45.02], [4.75, 8.84, 43.22], [6.45, 9.95, 39.68], [4.75, 8.85, 37.89], [6.45, 9.95, 36.09], [4.74, 8.78, 32.61], [6.45, 9.89, 30.81], [4.71, 8.78, 29.07], [4.76, 6.79, 53.9], [3.06, 5.69, 52.11], [4.76, 6.8, 50.32], [3.05, 5.62, 46.81], [4.75, 6.72, 45.02], [3.05, 5.62, 43.22], [4.75, 6.73, 39.68], [3.05, 5.63, 37.89], [4.75, 6.73, 36.09], [3.05, 5.56, 32.59], [4.75, 6.67, 30.83], [3.05, 5.57, 29.03], [3.06, 10.01, 53.9], [1.36, 8.91, 52.11], [3.06, 10.02, 50.32], [1.35, 8.84, 46.81], [3.05, 9.94, 45.02], [1.35, 8.84, 43.22], [3.05, 9.95, 39.68], [1.35, 8.85, 37.89], [3.05, 9.95, 36.09], [1.33, 8.78, 32.61], [3.03, 9.91, 30.85], [1.36, 8.81, 29.01], [1.36, 6.79, 53.9], [6.46, 5.69, 52.11], [1.36, 6.8, 50.32], [6.45, 5.62, 46.81], [1.35, 6.72, 45.02], [6.45, 5.62, 43.22], [1.35, 6.73, 39.68], [6.45, 5.63, 37.89], [1.35, 6.73, 36.09], [6.47, 5.57, 32.6], [1.36, 6.7, 30.8], [6.46, 5.56, 29.04], [6.46, 3.57, 53.9], [4.76, 2.47, 52.11], [6.46, 3.58, 50.32], [4.75, 2.4, 46.81], [6.45, 3.51, 45.02], [4.75, 2.4, 43.22], [6.45, 3.51, 39.68], [4.75, 2.41, 37.89], [6.45, 3.51, 36.09], [4.76, 2.35, 32.6], [6.47, 3.45, 30.82], [4.78, 2.31, 29.05], [4.76, 0.35, 53.9], [3.06, 12.13, 52.11], [4.76, 0.36, 50.32], [3.05, 12.06, 46.81], [4.75, 0.29, 45.02], [3.05, 12.06, 43.22], [4.75, 0.29, 39.68], [3.05, 12.07, 37.89], [4.75, 0.29, 36.09], [3.04, 12.02, 32.63], [4.74, 0.23, 30.84], [3.05, 12.0, 29.03], [3.06, 3.57, 53.9], [1.36, 2.47, 52.11], [3.06, 3.58, 50.32], [1.35, 2.4, 46.81], [3.05, 3.51, 45.02], [1.35, 2.4, 43.22], [3.05, 3.51, 39.68], [1.35, 2.41, 37.89], [3.05, 3.51, 36.09], [1.37, 2.35, 32.6], [3.06, 3.45, 30.79], [1.35, 2.35, 29.0], [1.36, 0.35, 53.9], [6.46, 12.13, 52.11], [1.36, 0.36, 50.32], [6.45, 12.06, 46.81], [1.35, 0.29, 45.02], [6.45, 12.06, 43.22], [1.35, 0.29, 39.68], [6.45, 12.07, 37.89], [1.35, 0.29, 36.09], [6.46, 12.0, 32.6], [1.36, 0.26, 30.81], [6.45, 12.02, 29.06]], "largest_force_eV_per_A": 0.044}, "run_times": ["structure search with the learned potential PET-MAD and D3 (224 atoms): 488 s on 16 vCPUs (AMD EPYC).", "r²SCAN+rVV10 potentials and edges of a bulk crystal in our DFT code, 2 runs (6 to 32 atoms): 4 to 24 s each on 16 vCPUs (AMD EPYC, Intel Xeon).", "HSE06 band edges of a bulk crystal in our DFT code (32 atoms): 8 s on 60 vCPUs (AMD EPYC).", "HSE06 band edges of a bulk crystal in our DFT code (6 atoms): 31 s on 16 vCPUs (Intel Xeon).", "r²SCAN+rVV10 relaxation of a slab in our DFT code, 3 runs (96 to 224 atoms): 81 to 2,350 s each on 16 vCPUs (AMD EPYC, Intel Xeon).", "r²SCAN+rVV10 single point of a slab in our DFT code, 3 runs (96 to 224 atoms): 126 to 1,203 s each on 16 vCPUs (Intel Xeon)."]}